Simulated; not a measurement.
{"formula": "Ba6Rh5O16", "space_group": "Cmce", "property": "Bader charges", "method": {"name": "r²SCAN, with Bader's analysis of the density", "program": "our DFT code", "known_error": "In our tests on over 100 crystals, our DFT code's and VASP's mean charges of an element differed by 0.01 e in the median, and by about 0.3 e at most, in perchlorates, where our DFT code's match a calculation with all the electrons."}, "notes": ["Sites are numbered by element in the order of the structure's list, and are given only where an element's atoms differ by 0.05 e or more.", "A Bader charge is not an oxidation state: in a salt it's usually smaller, and in an alloy it also counts how the atoms share the space.", "Our own script averages the atoms' charges, and gives any maximum of the density on a bond between two like atoms of a non-metal or metalloid to those atoms.", "Electrons between the atoms, as in an electride, count as an atom's unless the density has a maximum there.", "The remaining notes are on the crystal's structure and ground state.", "Without a U, r²SCAN can turn an insulating oxide or halide with moments into a metal.", "r²SCAN can give a metal moments that are too large, or that the real one lacks, and can choose the wrong order."], "caution": "The crystal's structure or ground state is in some doubt; see the notes after the results.", "values": {"mean_charges_e": {"Ba": 1.62, "Rh": 1.51, "O": -1.08}, "charges_of_unlike_sites_e": {"Rh1": 1.46, "Rh2": 1.41, "Rh3": 1.63, "O1": -1.04, "O2": -1.15, "O3": -1.14, "O4": -1.07, "O5": -1.05, "O6": -1.08}, "mean_basin_volumes_Å3": {"Ba": 23.0, "Rh": 10.5, "O": 12.9}}, "structure": {"cell": {"a": 5.789, "b": 13.314, "c": 20.605}, "sites": [["Ba", "8f", 0, 0.088, 0.3242], ["Ba", "8f", 0, 0.1157, 0.8383], ["Ba", "8f", 0, 0.1436, 0.5234], ["Rh", "4a", 0, 0, 0], ["Rh", "8f", 0, 0.1213, 0.0906], ["Rh", "8f", 0, 0.2496, 0.1873], ["O", "8e", 0.25, 0.2543, 0.25], ["O", "8f", 0, 0.0913, 0.1875], ["O", "8f", 0, 0.1053, 0.6801], ["O", "8f", 0, 0.1519, 0.9945], ["O", "16g", 0.2247, 0.2309, 0.1152], ["O", "16g", 0.2377, 0.0155, 0.0703]], "relaxed_in": "r²SCAN", "starting_structure": "a guess, made by putting other elements into another crystal's structure, and relaxing or resizing it with learned potentials"}, "ground_state": {"method": "r²SCAN", "program": "our DFT code", "energy_above_hull_meV_per_atom": 0, "magnetic_order": "ferromagnetic", "kind_of_order_is_decided_in_this_method": false}, "notes_on_the_results": {"notes": ["The remaining notes are on the crystal's structure and ground state.", "The magnetic order is undecided, since the lowest states are too close to rank with confidence.", "The ground state leaves out spin–orbit coupling, which is strong on Rh, and can change or remove the moments, and with them the order and any gap."]}, "run_times": {"this_property": ["Our DFT code, r²SCAN single point with Bader charges (54 atoms, 180 k-points, spin-polarised): 5.0 min on 16 vCPUs (Intel Xeon)."]}}